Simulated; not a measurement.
{"title": "Ordered monolayers of R–SO₃H (R = octyl) on bare RuO₂(110)", "method": "Plane-wave PAW DFT in VASP 6.6.1, at 0 K with no vibrations. rev-vdW-DF2 relaxed the structures, and r²SCAN+rVV10, optB88-vdW and BEEF-vdW are single points on those. The three vdW-DFs use VASP's recommended PAW datasets at 500 eV, and r²SCAN+rVV10 harder ones at 600 eV. The single points have real-space projectors, a dipole correction and on a metal a finer mesh of k-points than the relaxations. Smearing is Gaussian, of 0.15 eV on a metal and otherwise 0.03, and energies are extrapolated to none. At each density, rigid molecules with extended chains were packed from random starts, the learned potential PET-MAD-S with D3 relaxed and varied the best of those, and DFT relaxed the lowest few. The free molecule is the lowest of up to four conformers, with its chain extended. A second search on the potential began from the lowest arrangements of the heads and their protons that it had found with ethyl tails.", "known_errors": "This kind of calculation missed our marks against measured monolayers, each of which was compared at its measured density, or else at the one with the lowest energy per molecule. For 33 layers the change of work function was off by 0.5 to 0.6 eV (69 to 87%, by the functional), mostly too negative, which is about as poor as guessing one value. Only 8 of those were measured from a clean face, and there rev-vdW-DF2 was off by 0.4 eV (56%). The tilts of 22 were off by 23° (109%), mostly too large. The thicknesses of 13 were off by 18%, and the densities of 18 by 19%, both mostly too small. The energies are unchecked. A second, harder search of 55 random layers found a packing over 0.1 eV lower for 3 of them, by up to 0.3 eV (16%). It moved their changes of work function, which depend strongly on the packing, by about 0.14 eV (12%) on average, and by up to 1.6 eV. Finer k-points moved 16 layers' energies by at most 0.02 eV (0.3% on average). The layer is a perfect crystal with at most three molecules in its cell, on a flat face. So small a cell can space the heads unevenly, which overstates a layer's crowding. A real layer has disordered chains, domains and pinholes, and may rebuild the face, as thiolates do on Cu, Ag and Au by binding adatoms. The search started from the stated form of the head, with acidic protons free to move, so another form may be lower. No barrier to forming the layer, or to its falling apart, was calculated. The energies leave out the entropy that a gas loses on binding, and any solvent, so they don't by themselves say which density forms. ", "face": {"name": "bare RuO₂(110)", "made": "The slab was cut from the bulk crystal, with 3 trilayers. The lowest is held at the bulk's places. It keeps the lattice constants of r²SCAN+rVV10, and was relaxed again in each layer's own cell.", "caveat": "This slab's lowest state is magnetic in r²SCAN+rVV10, and more weakly so in RPBE, which wasn't checked against a measurement. The values here are with no spin."}, "molecule": {"formula": "C₈H₁₈O₃S", "smiles": "OS(=O)(=O)CCCCCCCC", "R": "octyl"}, "equation": "R–SO₃H → RSO₃* + H*", "notation": "* marks what is on the face, and a negative energy is downhill from the clean face and the gas. The H* is on one of the face's anions. A tilt is from the face's normal, and the thickness runs from the clean face's highest atom to each molecule's highest, both other than H, and is averaged over the cell's molecules. The change of work function is that of the vacuum level over the face, against that under the slab.", "layers": [{"molecules_per_nm²": 5.1, "area_per_molecule_Å²": 19.6, "molecules_in_the_cell": 2, "k_points": "7×7", "energy_of_the_equation_per_molecule_eV": {"rev-vdW-DF2": -2.52, "r²SCAN+rVV10": -2.76, "optB88-vdW": -2.95, "BEEF-vdW": -1.97}, "energy_per_area_in_rev-vdW-DF2_eV_per_nm²": -12.9, "change_of_work_function_eV": {"rev-vdW-DF2": -0.84, "r²SCAN+rVV10": -0.7, "optB88-vdW": -0.82, "BEEF-vdW": -0.73}, "work_function_of_the_clean_slab_eV": {"rev-vdW-DF2": 5.7, "r²SCAN+rVV10": 5.61, "optB88-vdW": 5.75, "BEEF-vdW": 5.78}, "tilt_of_each_tail_degrees": [25, 26], "thickness_Å": 11.8, "gauche_bonds_within_the_cell's_tails": 0, "each_molecule's_bonds_to_the_face_Å": ["none", "O–Ru 2.10, O–Ru 2.10"], "packings_relaxed_with_the_potential": 479, "DFT's_other_packings_above_it_eV_per_molecule": [0.07, 0.13], "doubts": ["Some of these results are doubtful; see the notes after them."], "notes_on_the_results": {"doubts": ["Not every molecule has a bond to the face, going by distances.", "Protons moved as it relaxed. In each cell the molecules have given 1 to the face, where by the equation they give 2. The values are of the relaxed structure.", "A run with spin in rev-vdW-DF2, on the relaxations' k-points, kept 1.0 μB a cell, which the values leave out."]}}, {"molecules_per_nm²": 3.4, "area_per_molecule_Å²": 29.4, "molecules_in_the_cell": 2, "k_points": "5×6", "energy_of_the_equation_per_molecule_eV": {"rev-vdW-DF2": -3.09, "r²SCAN+rVV10": -3.39, "optB88-vdW": -3.52, "BEEF-vdW": -2.51}, "energy_per_area_in_rev-vdW-DF2_eV_per_nm²": -10.5, "change_of_work_function_eV": {"rev-vdW-DF2": -0.14, "r²SCAN+rVV10": 0.02, "optB88-vdW": -0.11, "BEEF-vdW": 0.0}, "work_function_of_the_clean_slab_eV": {"rev-vdW-DF2": 5.68, "r²SCAN+rVV10": 5.61, "optB88-vdW": 5.76, "BEEF-vdW": 5.79}, "tilt_of_each_tail_degrees": [54, 53], "thickness_Å": 8.1, "gauche_bonds_within_the_cell's_tails": 0, "each_molecule's_bonds_to_the_face_Å": ["O–Ru 2.05", "O–Ru 2.09, O–Ru 2.10"], "packings_relaxed_with_the_potential": 480, "DFT's_other_packings_above_it_eV_per_molecule": [0.0, 0.05], "doubts": ["Some of these results are doubtful; see the notes after them."], "notes_on_the_results": {"doubts": ["A run with spin in rev-vdW-DF2, on the relaxations' k-points, kept 1.9 μB a cell, which the values leave out."]}}, {"molecules_per_nm²": 2.55, "area_per_molecule_Å²": 39.2, "molecules_in_the_cell": 1, "k_points": "7×7", "energy_of_the_equation_per_molecule_eV": {"rev-vdW-DF2": -3.62, "r²SCAN+rVV10": -3.96, "optB88-vdW": -4.02, "BEEF-vdW": -3.01}, "energy_per_area_in_rev-vdW-DF2_eV_per_nm²": -9.2, "change_of_work_function_eV": {"rev-vdW-DF2": -1.11, "r²SCAN+rVV10": -0.99, "optB88-vdW": -1.09, "BEEF-vdW": -0.98}, "work_function_of_the_clean_slab_eV": {"rev-vdW-DF2": 5.68, "r²SCAN+rVV10": 5.6, "optB88-vdW": 5.75, "BEEF-vdW": 5.78}, "tilt_of_each_tail_degrees": [64], "thickness_Å": 6.4, "gauche_bonds_within_the_cell's_tails": 0, "each_molecule's_bonds_to_the_face_Å": ["O–Ru 2.10, O–Ru 2.18"], "packings_relaxed_with_the_potential": 239, "DFT's_other_packings_above_it_eV_per_molecule": [0.0, 0.02, 0.06], "doubts": ["Some of these results are doubtful; see the notes after them."], "notes_on_the_results": {"doubts": ["A run with spin in rev-vdW-DF2, on the relaxations' k-points, kept 1.2 μB a cell, which the values leave out."]}}], "between_the_densities": {"molecules_per_nm²_with_the_lowest_energy_per_molecule": {"rev-vdW-DF2": 2.55, "r²SCAN+rVV10": 2.55, "optB88-vdW": 2.55, "BEEF-vdW": 2.55}, "one_density_is_within_0.05_eV_of_the_lowest_in_every_method": true, "energy_of_each_added_molecule_eV": {"from 2.55 to 3.40 per nm²": {"rev-vdW-DF2": -1.5, "r²SCAN+rVV10": -1.7, "optB88-vdW": -2.0, "BEEF-vdW": -1.0}, "from 3.40 to 5.10 per nm²": {"rev-vdW-DF2": -1.4, "r²SCAN+rVV10": -1.5, "optB88-vdW": -1.8, "BEEF-vdW": -0.9}}, "note": "An added molecule's energy is a small difference between two layers, which magnifies their errors several times."}, "structure_of_one_layer": {"molecules_per_nm²": 3.4, "cell_Å": [[-1.595, 8.712, 0.0], [-6.114, -3.485, 0.0], [0.0, 0.0, 42.0]], "atoms_Å": ["O -5.14 3.48 1.00 held", "Ru -0.80 4.36 2.23 held", "Ru -3.85 2.61 2.23 held", "O -4.94 1.02 2.23 held", "O -2.77 4.21 2.23 held", "O -5.14 3.48 3.46 held", "O -3.37 6.09 4.14", "Ru -5.14 3.48 5.40", "Ru -5.63 -0.01 5.37", "O -3.17 3.62 5.40", "O -4.54 1.59 5.38", "O -3.37 6.10 6.63", "O -5.15 3.48 7.35", "Ru -3.39 6.06 8.57", "Ru -3.87 2.61 8.60", "O -4.94 1.00 8.51", "O -2.74 4.18 8.55", "O -5.15 3.46 9.68", "O -2.57 1.74 1.00 held", "Ru -4.34 -0.87 2.23 held", "Ru -1.28 0.87 2.23 held", "O -2.37 -0.73 2.23 held", "O -6.32 -1.02 2.23 held", "O -2.57 1.74 3.46 held", "O -0.80 4.35 4.14", "Ru -2.57 1.73 5.40", "Ru -3.06 -1.75 5.37", "O -0.60 1.88 5.39", "O -1.98 -0.15 5.38", "O -0.81 4.36 6.60", "O -2.59 1.70 7.33", "Ru -0.79 4.32 8.51", "Ru -1.31 0.84 8.58", "O -2.39 -0.76 8.64", "O -6.34 -1.06 8.48", "O -2.58 1.74 9.92", "O 0.00 -0.00 1.00 held", "Ru -3.37 6.10 2.23 held", "Ru -6.42 4.36 2.23 held", "O -1.39 6.24 2.23 held", "O -5.34 5.95 2.23 held", "O 0.00 -0.00 3.46 held", "O -4.34 -0.88 4.14", "Ru -0.01 -0.01 5.40", "Ru -2.09 5.22 5.37", "O -5.75 5.36 5.40", "O -7.12 3.34 5.39", "O -4.33 -0.89 6.61", "O -0.03 -0.04 7.34", "Ru -4.38 -0.88 8.52", "Ru -6.43 4.32 8.61", "O -1.42 6.19 8.60", "O -5.36 5.96 8.59", "O 0.01 0.02 9.86", "O -9.22 4.42 11.70", "S -9.31 2.95 11.91", "O -9.51 2.24 10.59", "O -8.21 2.38 12.66", "C -10.84 2.68 12.78", "C -10.99 1.31 13.45", "C -12.34 1.28 14.17", "C -12.57 0.06 15.05", "C -13.94 0.12 15.73", "C -14.29 -1.12 16.55", "C -15.70 -1.06 17.15", "C -16.05 -2.26 18.03", "H -10.87 3.49 13.53", "H -11.61 2.86 12.03", "H -10.16 1.16 14.16", "H -10.94 0.51 12.69", "H -13.15 1.34 13.42", "H -12.43 2.19 14.80", "H -11.77 -0.02 15.81", "H -12.51 -0.85 14.42", "H -14.71 0.27 14.96", "H -13.98 1.01 16.39", "H -14.21 -2.02 15.91", "H -13.55 -1.26 17.36", "H -15.79 -0.13 17.74", "H -16.43 -0.97 16.33", "H -17.08 -2.18 18.42", "H -15.98 -3.20 17.47", "H -15.36 -2.33 18.89", "O -4.60 -0.68 10.60", "S -5.58 0.16 11.40", "O -4.88 1.22 12.10", "O -6.74 0.66 10.58", "C -6.28 -1.03 12.54", "C -7.56 -0.65 13.28", "C -7.91 -1.82 14.21", "C -9.24 -1.70 14.94", "C -9.54 -2.94 15.78", "C -10.92 -2.98 16.42", "C -11.19 -4.27 17.20", "C -12.58 -4.32 17.83", "H -6.43 -1.93 11.92", "H -5.45 -1.22 13.24", "H -8.37 -0.46 12.56", "H -7.41 0.28 13.85", "H -7.09 -1.96 14.94", "H -7.93 -2.75 13.60", "H -10.05 -1.55 14.20", "H -9.24 -0.80 15.59", "H -8.76 -3.06 16.56", "H -9.43 -3.83 15.13", "H -11.05 -2.11 17.09", "H -11.69 -2.86 15.63", "H -11.05 -5.13 16.52", "H -10.42 -4.38 17.99", "H -12.75 -5.28 18.35", "H -12.73 -3.51 18.55", "H -13.37 -4.23 17.06", "H -2.97 1.19 10.64", "H -0.46 -0.41 10.66"]}, "run_times": ["rev-vdW-DF2 relaxation of a molecule in VASP, with the learned potential PET-MAD-S choosing the steps, 2 runs (30 atoms): 287 to 395 s each on 32 vCPUs (AMD EPYC).", "single points of a molecule in VASP, in rev-vdW-DF2, optB88-vdW, BEEF-vdW (30 atoms): 355 s on 32 vCPUs (AMD EPYC).", "single points of a molecule in VASP, in r²SCAN+rVV10 (30 atoms): 346 s on 32 vCPUs (AMD EPYC).", "search over packings with the learned potential PET-MAD-S and D3, 12 runs (60 to 114 atoms): 491 to 1,940 s each on 32 vCPUs (AMD EPYC, Intel Xeon).", "rev-vdW-DF2 relaxation in VASP, with the learned potential PET-MAD-S choosing the steps, 14 runs (54 to 114 atoms): 1,916 to 8,283 s each on 32 vCPUs (AMD EPYC, Intel Xeon).", "rev-vdW-DF2 relaxation in VASP, with the learned potential PET-MAD-S choosing the steps, 4 runs (36 atoms): 1,719 to 2,635 s each on 16 vCPUs (AMD EPYC, Intel Xeon).", "single points in VASP, in rev-vdW-DF2, optB88-vdW, BEEF-vdW, 7 runs (54 to 114 atoms): 2,573 to 8,462 s each on 32 vCPUs (AMD EPYC).", "single points in VASP, in r²SCAN+rVV10, 6 runs (36 to 114 atoms): 4,768 to 8,643 s each on 32 vCPUs (AMD EPYC, Intel Xeon).", "single points in VASP, in rev-vdW-DF2, with spin, 3 runs (66 to 114 atoms): 1,597 to 2,891 s each on 32 vCPUs (AMD EPYC).", "single points in VASP, in rev-vdW-DF2, optB88-vdW, BEEF-vdW, 2 runs (36 atoms): 4,511 to 7,640 s each on 16 vCPUs (AMD EPYC).", "search over packings with the learned potential PET-MAD-S and D3, 6 runs (48 to 66 atoms): 192 to 438 s each on 16 vCPUs (AMD EPYC, Intel Xeon)."]}